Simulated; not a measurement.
{"formula": "C2H7CmO8S", "space_group": "P-1", "property": "orbital make-up of the electronic states", "method": {"name": "r²SCAN+rVV10, with Löwdin's projections of the states", "program": "our DFT code", "known_error": "In our tests on 61 crystals, our DFT code and VASP agreed within 0.05 eV on a centre and 1 point on a share nine times in ten, but another choice of orbitals often changes a share by 10 to 60% of itself, and typically moves a centre by 0.1 eV, or by 0.3 for an early metal's d and 0.7 for a metal's p."}, "notes": ["Our DFT code projects the states on free atoms' orbitals, made orthogonal by Löwdin's method, and our own script averages over energy, so counts and shares are approximate.", "A shell's centre is the mean energy of the middle 80% of its filled states, over all its element's atoms, and its marks are the means around their 10% and 90% points. Its count includes its share of the bonds, so a formally empty shell has one too.", "What a shell has below the lowest energy that is counted, as in the 2s bands of N, O and F, is left out, so its count can be short.", "Energies are from the valence-band top, and states are counted down to −12 eV. A shell may have gaps between its marks, so its centre is a mean and needn't be a level. Weight in a distant band can pull a mark far out, and the centre too.", "In reality the 5f states of Cm are much changed by spin–orbit coupling and by correlation, which are left out, so their figures are only a rough guide.", "The shares of the highest filled and the lowest empty state are means over any states that are degenerate with them. Those within 0.3 eV can differ, since a flatter band nearby can outweigh that state.", "The rest of the states lies in shells that aren't named, such as most elements' outer s, or in no orbital, as between the atoms. Most metals' empty p shells aren't projected on, so their neighbours' counts and shares take in part of that weight.", "The d shell of Cm is wide enough to take in part of the neighbours' states, so its weight in the filled states can be too high.", "The remaining notes are on the crystal's structure and ground state.", "Nearly all the compounds of Cm from which the hull is built are copies of like elements' compounds, so a missing competing phase is likelier than usual.", "The gap in r²SCAN+rVV10 is typically 20 to 30% too narrow, by our tests.", "With spin–orbit coupling a gap in r²SCAN+rVV10 is usually too narrow, so it needn't be nearer the real one than the gap without.", "r²SCAN+rVV10 can choose the wrong magnetic order, or give one to a crystal that really has none."], "caution": "The crystal's structure or ground state is in some doubt; see the notes after the results.", "structure": {"cell": {"a": 6.754, "b": 6.876, "c": 8.609, "alpha": 68.41, "beta": 89.74, "gamma": 72.78}, "sites": [["Cm", "2i", 0.1201, 0.1472, 0.1335], ["H", "2i", 0.0722, 0.5202, 0.7078], ["H", "2i", 0.1138, 0.298, 0.4285], ["H", "2i", 0.1789, 0.8141, 0.509], ["H", "2i", 0.4048, 0.8134, 0.4516], ["H", "2i", 0.4936, 0.3183, 0.2715], ["H", "2i", 0.4175, 0.4551, 0.8363], ["H", "2i", 0.4448, 0.5473, 0.3372], ["C", "2i", 0.263, 0.6144, 0.1134], ["C", "2i", 0.4572, 0.4953, 0.2315], ["O", "2i", 0.0015, 0.3206, 0.3443], ["O", "2i", 0.1612, 0.9768, 0.7324], ["O", "2i", 0.1736, 0.8176, 0.0788], ["O", "2i", 0.1844, 0.5179, 0.041], ["O", "2i", 0.2076, 0.2426, 0.8411], ["O", "2i", 0.2552, 0.8699, 0.415], ["O", "2i", 0.317, 0.2501, 0.5723], ["O", "2i", 0.4935, 0.0482, 0.1705], ["S", "2i", 0.2985, 0.1039, 0.7438]], "relaxed_in": "r²SCAN+rVV10", "starting_structure": "a guess, made by putting other elements into another crystal's structure, with its cell estimated from like compounds, by learned potentials and a fit to DFT's volumes"}, "values": {"filled_shells": {"Cm 6d": {"electrons_per_atom": 1.1, "centre_eV": -4.38, "lower_mark_eV": -8.0, "upper_mark_eV": -1.3}, "Cm 5f": {"electrons_per_atom": 7.1, "centre_eV": -0.6, "lower_mark_eV": -1.7, "upper_mark_eV": -0.2}, "H 1s": {"electrons_per_atom": 0.5, "centre_eV": -5.68, "lower_mark_eV": -8.1, "upper_mark_eV": -2.9}, "C 2p": {"electrons_per_atom": 2.4, "centre_eV": -4.72, "lower_mark_eV": -6.5, "upper_mark_eV": -2.0}, "O 2p": {"electrons_per_atom": 4.8, "centre_eV": -3.45, "lower_mark_eV": -7.4, "upper_mark_eV": -0.9}, "S 3p": {"electrons_per_atom": 1.2, "centre_eV": -6.37, "lower_mark_eV": -7.1, "upper_mark_eV": -4.1}}, "shares_within_0.3_eV_of_the_valence_band_top_percent": {"Cm 5f": 61, "O 2p": 36, "Cm 6d": 1, "C 2p": 1, "the rest": 1}, "shares_within_0.3_eV_of_the_conduction_band_bottom_percent": {"Cm 5f": 91, "C 2p": 4, "O 2p": 2, "Cm 6d": 1, "H 1s": 1, "the rest": 1}, "shares_of_the_highest_filled_state_percent": {"Cm 5f": 57, "O 2p": 41, "Cm 6d": 1, "the rest": 1}, "shares_of_the_lowest_empty_state_percent": {"Cm 5f": 69, "C 2p": 18, "O 2p": 7, "H 1s": 3, "Cm 6d": 2, "the rest": 2}, "other_spins_edge_below_the_valence_band_top_eV": 0.61, "other_spins_edge_above_the_conduction_band_bottom_eV": 0.48, "top_and_bottom_have_opposite_spins": true}, "ground_state": {"method": "r²SCAN+rVV10", "program": "our DFT code", "energy_above_hull_meV_per_atom": 33, "magnetic_order": "ferromagnetic", "kind_of_order_is_decided_in_this_method": false}, "notes_on_the_results": {"notes": ["The remaining notes are on the crystal's structure and ground state.", "The magnetic order is undecided, since the lowest states are too close to rank with confidence.", "The gap depends on the order: in r²SCAN+rVV10 and on the same k-points, another state, with opposed spins and no net moment, has a gap that is 0.23 eV wider."]}, "run_times": {"this_property": ["Our DFT code, r²SCAN+rVV10 single point with density of states (38 atoms, 4×4×4 k-mesh, 567-point k-mesh for the density of states, spin-polarised): 3.9 min on 16 vCPUs (Intel Xeon)."]}}